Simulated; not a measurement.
{"formula": "Zr4VSe8", "space_group": "C2/m", "property": "Bader charges", "method": {"name": "r²SCAN, with Bader's analysis of the density", "program": "our DFT code", "known_error": "In our tests on over 100 crystals, our DFT code's and VASP's mean charges of an element differed by 0.01 e in the median, and by about 0.3 e at most, in perchlorates, where our DFT code's match a calculation with all the electrons."}, "notes": ["Sites are numbered by element in the order of the structure's list, and are given only where an element's atoms differ by 0.05 e or more.", "A Bader charge is not an oxidation state: in a salt it's usually smaller, and in an alloy it also counts how the atoms share the space.", "Our own script averages the atoms' charges, and gives any maximum of the density on a bond between two like atoms of a non-metal or metalloid to those atoms.", "Electrons between the atoms, as in an electride, count as an atom's unless the density has a maximum there.", "The remaining notes are on the crystal's structure and ground state.", "Without a U, r²SCAN can turn an insulating sulfide or selenide with moments into a metal, as r²SCAN did GaV₄S₈ in our tests, though most such metals had no gap in HSE06 either.", "r²SCAN can give a metal moments that are too large, or that the real one lacks, and can choose the wrong order."], "values": {"mean_charges_e": {"Zr": 1.9, "V": 1.24, "Se": -1.11}, "charges_of_unlike_sites_e": {"Se1": -1.13, "Se2": -1.04, "Se3": -1.13}, "mean_basin_volumes_Å3": {"Zr": 13.8, "V": 11.8, "Se": 30.0}}, "structure": {"cell": {"a": 12.539, "b": 7.535, "c": 8.982, "beta": 133.66}, "sites": [["Zr", "4g", 0, 0.2595, 0], ["Zr", "4i", 0.2588, 0, 0.5063], ["V", "2c", 0, 0, 0.5], ["Se", "4i", 0.0387, 0, 0.828], ["Se", "4i", 0.4513, 0, 0.1654], ["Se", "8j", 0.2031, 0.2455, 0.6681]], "relaxed_in": "r²SCAN", "starting_structure": "a guess, made by putting other elements into another crystal's structure, and relaxing or resizing it with learned potentials"}, "ground_state": {"method": "r²SCAN", "program": "our DFT code", "energy_above_hull_meV_per_atom": 0, "magnetic_order": "antiferromagnetic"}, "run_times": {"this_property": ["Our DFT code, r²SCAN single point with Bader charges (26 atoms, 144 k-points, spin-polarised): 3.2 min on 16 vCPUs (AMD EPYC)."]}}